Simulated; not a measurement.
{"formula": "ZrRu3Ga2", "space_group": "P-3m1", "property": "orbital make-up of the electronic states", "method": {"name": "r²SCAN, with Löwdin's projections of the states", "program": "our DFT code", "known_error": "In our tests on 61 crystals, our DFT code and VASP agreed within 0.05 eV on a centre and 1 point on a share nine times in ten, but another choice of orbitals often changes a share by 10 to 60% of itself, and typically moves a centre by 0.1 eV, or by 0.3 for an early metal's d and 0.7 for a metal's p."}, "notes": ["Our DFT code projects the states on free atoms' orbitals, made orthogonal by Löwdin's method, and our own script averages over energy, so counts and shares are approximate.", "A shell's centre is the mean energy of the middle 80% of its filled states, over all its element's atoms, and its marks are the means around their 10% and 90% points. Its count includes its share of the bonds, so a formally empty shell has one too.", "Energies are from the Fermi level, and states are counted down to −12 eV, or −17 for Zr 4d, Ga 4s and Ga 4p. A shell may have gaps between its marks, so its centre is a mean and needn't be a level. Weight in a distant band can pull a mark far out, and the centre too.", "Densities of states are of both spins, and are converged to about 5%, except beside narrow peaks and in dips. Those at the Fermi level are averaged over about 0.1 eV, so beside a steep edge they take in its tail.", "The rest of the states lies in shells that aren't named, such as most elements' outer s, or in no orbital, as between the atoms. Most metals' empty p shells aren't projected on, so their neighbours' counts and shares take in part of that weight."], "values": {"filled_shells": {"Zr 4d": {"electrons_per_atom": 2.9, "centre_eV": -2.86, "lower_mark_eV": -5.7, "upper_mark_eV": -1.1}, "Ru 4d": {"electrons_per_atom": 7.4, "centre_eV": -2.11, "lower_mark_eV": -4.3, "upper_mark_eV": -0.5}, "Ga 4s": {"electrons_per_atom": 1.0, "centre_eV": -7.22, "lower_mark_eV": -8.7, "upper_mark_eV": -3.6}, "Ga 4p": {"electrons_per_atom": 2.1, "centre_eV": -3.31, "lower_mark_eV": -6.0, "upper_mark_eV": -1.0}}, "states_at_the_fermi_level_per_eV_per_atom": 0.59, "mean_states_per_eV_per_atom_in_ranges_from_the_fermi_level": {"−1.5 to 0 eV": 1.06, "−0.3 to 0 eV": 0.68, "0 to 0.3 eV": 0.43, "0 to 1.5 eV": 0.29}, "shares_at_the_fermi_level_percent": {"Ru 4d": 79, "Ga 4p": 9, "Zr 4d": 4, "Ga 4s": 2, "the rest": 5}, "states_at_the_fermi_level_per_eV_per_atom_of_its_element": {"Zr 4d": 0.15, "Ru 4d": 0.94, "Ga 4s": 0.035, "Ga 4p": 0.17}}, "structure": {"cell": {"a": 4.395, "c": 5.274}, "sites": [["Zr", "1a", 0, 0, 0], ["Ru", "1b", 0, 0, 0.5], ["Ru", "2d", "1/3", "2/3", 0.1916], ["Ga", "2d", "1/3", "2/3", 0.6834]], "relaxed_in": "r²SCAN", "starting_structure": "a guess, made by putting other elements into another crystal's structure, and relaxing or resizing it with learned potentials"}, "ground_state": {"method": "r²SCAN", "program": "our DFT code", "energy_above_hull_meV_per_atom": 0, "magnetic_order": "none"}, "notes_on_the_results": {"notes": ["Within 1.5 eV of the Fermi level the density of states, per eV and atom and averaged over about 0.1 eV, is highest (1.52) at −0.65 eV. Within 1.5 eV of the Fermi level it is lowest (0.15) at +0.95 eV."]}, "run_times": {"this_property": ["Our DFT code, r²SCAN single point with density of states (6 atoms, 567 k-points, 3,757-point k-mesh for the density of states): 11 s on 16 vCPUs (AMD EPYC)."]}}